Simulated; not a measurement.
{"series": "Adsorption of the dimethylaminosilanes on bare β-Ga₂O₃(010)", "what_changes": "the number of amino groups", "about": "These values are gathered from the members' own records, and the series may have further members that aren't given here. A pair of members is compared in the methods that have both. The methods disagree on it if two put it in opposite orders, each by more than any stated margin, and it's otherwise too close to tell if one is within that margin. Signs are counted likewise. A percentage is null where the mean size is within the margin. Agreement between methods doesn't show that they're right.", "quantities": [{"quantity": "adsorption energy, in eV", "methods_and_checks": ["Plane-wave PAW DFT, with one adsorbate in a periodic slab's cell. A learned potential proposed the poses, r²SCAN+rVV10 relaxed the best, and the other functionals took its lowest structure, which they relaxed again on metals and left as it was elsewhere, so another form may be lower in them. Each value is for the lowest structure found in which the adsorbate stays whole, counted from the clean slab and the free adsorbate, and is negative for binding. A member that reacted in every start, or in effect in its lowest structure, is missing. Reactions weren't searched for and no barrier was calculated, so a member with no remark on a lower product may be only metastable too. Members can also differ in their cell, as each one's coverage shows, and unlike surfaces in their slab's thickness and in how fully they're ended."], "members": [{"member": "SiH4", "note": "0.7 per nm²; Si bonded to the surface's O at 1.82 Å, with 2 Si–H bonds much stretched; counted from a metastable form of the clean slab; the search also met a lower product of a reaction, at -2.41 eV in r²SCAN+rVV10; its class is unchecked against measurements; its own record has a doubt", "r²SCAN+rVV10": -1.54, "rev-vdW-DF2": -1.18, "RPBE-D3": -0.95, "HSE06-D3": -1.6, "ωB97M-V": -1.42}, {"member": "SiH3(NMe2)", "note": "0.7 per nm²; Si bonded to the surface's O at 1.71 Å; counted from a metastable form of the clean slab; the search also met a lower product of a reaction, at -3.80 eV in r²SCAN+rVV10; its class is unchecked against measurements", "r²SCAN+rVV10": -2.58, "rev-vdW-DF2": -2.18, "RPBE-D3": -1.94, "HSE06-D3": -2.58, "ωB97M-V": -2.53}, {"member": "SiH(NMe2)3", "note": "0.7 per nm²; N bonded to the surface's Ga at 1.95 Å; counted from a metastable form of the clean slab; the search also met a lower product of a reaction, at -3.91 eV in r²SCAN+rVV10; its class is unchecked against measurements", "r²SCAN+rVV10": -3.38, "rev-vdW-DF2": -2.81, "RPBE-D3": -2.54, "HSE06-D3": -3.36, "ωB97M-V": -3.44}], "agreement": {"margin": 0.05, "all methods": {"on_each_member's_sign": {"agree": 3, "disagree": 0}, "on_each_pair's_order": {"agree": 3, "disagree": 0}}, "rev-vdW-DF2 against r²SCAN+rVV10": {"on_each_member's_sign": {"agree": 3, "disagree": 0}, "on_each_pair's_order": {"agree": 3, "disagree": 0}, "mean_difference": 0.443, "mean_absolute_difference_as_percent_of_the_mean_size": 17.7, "mean_absolute_difference_in_changes_between_members_as_percent_of_their_mean_size": 11.4}, "RPBE-D3 against r²SCAN+rVV10": {"on_each_member's_sign": {"agree": 3, "disagree": 0}, "on_each_pair's_order": {"agree": 3, "disagree": 0}, "mean_difference": 0.69, "mean_absolute_difference_as_percent_of_the_mean_size": 27.6, "mean_absolute_difference_in_changes_between_members_as_percent_of_their_mean_size": 13.6}, "HSE06-D3 against r²SCAN+rVV10": {"on_each_member's_sign": {"agree": 3, "disagree": 0}, "on_each_pair's_order": {"agree": 3, "disagree": 0}, "mean_difference": -0.0133, "mean_absolute_difference_as_percent_of_the_mean_size": 1.1, "mean_absolute_difference_in_changes_between_members_as_percent_of_their_mean_size": 4.3}, "ωB97M-V against r²SCAN+rVV10": {"on_each_member's_sign": {"agree": 3, "disagree": 0}, "on_each_pair's_order": {"agree": 3, "disagree": 0}, "mean_difference": 0.0367, "mean_absolute_difference_as_percent_of_the_mean_size": 3.1, "mean_absolute_difference_in_changes_between_members_as_percent_of_their_mean_size": 9.8}}}]}